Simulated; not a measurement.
{"formula": "K4Ag3O6", "space_group": "C2/m", "property": "magnetic ground state among collinear orders", "method": {"name": "r²SCAN", "program": "dft", "known_error": "On insulators without a U in our tests, it told rightly whether a magnet has a net moment or is an antiferromagnet in 124 of 135, missed measured ordered moments by 0.4 μB on average, and gave an order to 9 of 22 that really have none. Its competing phases and elements may have used any of our builds. Put on one zero, their energies agreed within 0.13 meV per atom in nine of ten, but about one magnetic run in fifty ended in another state."}, "notes": ["The moments are spins alone, and a site's is that within a sphere whose radius is about 0.4 of its atom's shortest bond.", "A label such as Ag2 counts that element's sites, in the structure's order."], "caution": "Some of these results are doubtful; see the notes after them.", "structure": {"cell": {"a": 8.936, "b": 6.246, "c": 8.666, "beta": 93.32}, "sites": [["K", "4i", 0.3242, 0, 0.6261], ["K", "4i", 0.3554, 0, 0.0995], ["Ag", "2a", 0, 0, 0], ["Ag", "4i", 0.0467, 0, 0.3261], ["O", "4h", 0, 0.2087, 0.5], ["O", "8j", 0.0876, 0.2176, 0.1501]], "relaxed_in": "r²SCAN", "starting_structure": "a guess, made by putting other elements into another crystal's structure, and relaxing or resizing it with learned potentials"}, "values": {"magnetic_order": "antiferromagnetic", "kind_of_order_is_decided_in_this_method": true, "net_moment_μB_per_formula_unit": 0.0, "site_moments_μB": {"Ag2": [0.18, -0.18], "O1": [0.19, -0.19], "O2": [0.05, -0.05]}, "list_of_orders": [{"order": "the ground state's order (spins opposed in half of the Ag2–Ag2 pairs at 5.45 Å and none at 5.66 Å)", "energy_meV_per_magnetic_atom": -3.9}, {"order": "spins opposed in half of the Ag2–Ag2 pairs at 5.45 Å and all at 5.66 Å", "energy_meV_per_magnetic_atom": -3.3}, {"order": "parallel spins", "energy_meV_per_magnetic_atom": 0}, {"order": "spins opposed in all of the Ag2–Ag2 pairs at 5.45 Å and none at 5.66 Å", "energy_meV_per_magnetic_atom": 0.1}]}, "ground_state": {"method": "r²SCAN", "program": "dft", "energy_above_hull_meV_per_atom": 7}, "notes_on_the_results": {"notes": ["By their coarse meshes of k-points, the list's energies can be several meV off.", "Spins are parallel out to 3.17 Å, and opposed in half of the Ag2–Ag2 pairs at 5.45 Å and in half at 5.55 Å. The spins form alternating (110) layers, 5.1 Å apart.", "This is the lowest state found from 13 collinear starts. The list's distances and energies, per magnetic atom, are from rougher runs with fewer k-points, on the structure relaxed from parallel spins. With the full k-points, and relaxed only where that promised a gain, this state lies 3.9 meV per magnetic atom below parallel spins. Relaxing this order promised next to no gain, so its structure is the one to which the parallel start relaxed. The list leaves out further states, from +0.4 up. The atoms that count as magnetic here are 2/3 of the Ag.", "In r²SCAN, a gap as narrow as this crystal's is often half the real one, or less."]}}